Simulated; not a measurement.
{"title": "Ordered monolayers of R–NH₂ (R = octadecyl) on bare tetragonal SrTiO₃(001), SrO-ended", "method": "Plane-wave PAW DFT in VASP 6.6.1, at 0 K with no vibrations. rev-vdW-DF2 relaxed the structures, and r²SCAN+rVV10, optB88-vdW and BEEF-vdW are single points on those. The three vdW-DFs use VASP's recommended PAW datasets at 500 eV, and r²SCAN+rVV10 harder ones at 600 eV. The single points have real-space projectors, a dipole correction and on a metal a finer mesh of k-points than the relaxations. Smearing is Gaussian, of 0.15 eV on a metal and otherwise 0.03, and energies are extrapolated to none. At each density, rigid molecules with extended chains were packed from random starts, the learned potential PET-MAD-S with D3 relaxed and varied the best of those, and DFT relaxed the lowest few. The free molecule is the lowest of up to four conformers, with its chain extended. A second search on the potential began from the lowest arrangements of the heads and their protons that it had found with ethyl tails.", "known_errors": "This kind of calculation missed our marks against measured monolayers, each of which was compared at its measured density, or else at the one with the lowest energy per molecule. For 33 layers the change of work function was off by 0.5 to 0.6 eV (69 to 87%, by the functional), mostly too negative, which is about as poor as guessing one value. Only 8 of those were measured from a clean face, and there rev-vdW-DF2 was off by 0.4 eV (56%). The tilts of 22 were off by 23° (109%), mostly too large. The thicknesses of 13 were off by 18%, and the densities of 18 by 19%, both mostly too small. The energies are unchecked. A second, harder search of 55 random layers found a packing over 0.1 eV lower for 3 of them, by up to 0.3 eV (16%). It moved their changes of work function, which depend strongly on the packing, by about 0.14 eV (12%) on average, and by up to 1.6 eV. Finer k-points moved 16 layers' energies by at most 0.02 eV (0.3% on average). The layer is a perfect crystal with at most three molecules in its cell, on a flat face. So small a cell can space the heads unevenly, which overstates a layer's crowding. A real layer has disordered chains, domains and pinholes, and may rebuild the face, as thiolates do on Cu, Ag and Au by binding adatoms. The search started from the stated form of the head, with acidic protons free to move, so another form may be lower. No barrier to forming the layer, or to its falling apart, was calculated. The energies leave out the entropy that a gas loses on binding, and any solvent, so they don't by themselves say which density forms. ", "face": {"name": "bare tetragonal SrTiO₃(001), SrO-ended", "made": "The slab was cut from the bulk crystal, with 5 planes, of which the lowest 2 are held. Its back is bare and relaxed. It keeps the lattice constants of r²SCAN+rVV10, and was relaxed again in each layer's own cell.", "caveat": "This slab is the plain cut of the crystal's low-temperature form, and leaves out any reconstruction of the real face.", "known_error": "This slab is thin: with four more planes, one layer's change of work function grew by 0.29 eV (12%), and the energy moved by at most 0.05 eV (4%). "}, "molecule": {"formula": "C₁₈H₃₉N", "smiles": "NCCCCCCCCCCCCCCCCCC", "R": "octadecyl"}, "equation": "R–NH₂ → RNH₂*", "notation": "* marks what is on the face, and a negative energy is downhill from the clean face and the gas. A tilt is from the face's normal, and the thickness runs from the clean face's highest atom to each molecule's highest, both other than H, and is averaged over the cell's molecules. The change of work function is that of the vacuum level over the face, against that under the slab. It leaves out band bending.", "layers": [{"molecules_per_nm²": 4.95, "area_per_molecule_Å²": 20.2, "molecules_in_the_cell": 3, "k_points": "3×2", "energy_of_the_equation_per_molecule_eV": {"rev-vdW-DF2": -2.2, "r²SCAN+rVV10": -2.28, "optB88-vdW": -2.89, "BEEF-vdW": -1.64}, "energy_per_area_in_rev-vdW-DF2_eV_per_nm²": -10.9, "change_of_work_function_eV": {"rev-vdW-DF2": -0.53, "r²SCAN+rVV10": -0.45, "optB88-vdW": -0.52, "BEEF-vdW": -0.54}, "tilt_of_each_tail_degrees": [33, 33, 32], "thickness_Å": 21.6, "gauche_bonds_within_the_cell's_tails": 0, "each_molecule's_bonds_to_the_face_Å": ["N–Sr 2.72", "N–Sr 2.77", "N–Sr 2.74"], "packings_relaxed_with_the_potential": 236, "DFT's_other_packings_above_it_eV_per_molecule": [0.01, 0.03]}, {"molecules_per_nm²": 3.3, "area_per_molecule_Å²": 30.3, "molecules_in_the_cell": 1, "k_points": "3×3", "energy_of_the_equation_per_molecule_eV": {"rev-vdW-DF2": -2.18, "r²SCAN+rVV10": -2.28, "optB88-vdW": -2.84, "BEEF-vdW": -1.71}, "energy_per_area_in_rev-vdW-DF2_eV_per_nm²": -7.2, "change_of_work_function_eV": {"rev-vdW-DF2": 0.18, "r²SCAN+rVV10": 0.27, "optB88-vdW": 0.19, "BEEF-vdW": 0.18}, "tilt_of_each_tail_degrees": [55], "thickness_Å": 15.3, "gauche_bonds_within_the_cell's_tails": 0, "each_molecule's_bonds_to_the_face_Å": ["N–Sr 2.75, N–Sr 3.22"], "packings_relaxed_with_the_potential": 239, "DFT's_other_packings_above_it_eV_per_molecule": [0.0, 0.03, 0.03]}], "between_the_densities": {"molecules_per_nm²_with_the_lowest_energy_per_molecule": {"rev-vdW-DF2": 4.95, "r²SCAN+rVV10": 4.95, "optB88-vdW": 4.95, "BEEF-vdW": 3.3}, "one_density_is_within_0.05_eV_of_the_lowest_in_every_method": false, "energy_of_each_added_molecule_eV": {"from 3.30 to 4.95 per nm²": {"rev-vdW-DF2": -2.2, "r²SCAN+rVV10": -2.3, "optB88-vdW": -3.0, "BEEF-vdW": -1.5}}, "note": "An added molecule's energy is a small difference between two layers, which magnifies their errors several times."}, "structure_of_one_layer": {"molecules_per_nm²": 4.95, "cell_Å": [[5.502, 0.0, 0.0], [0.0, 11.005, 0.0], [0.0, 0.0, 54.0]], "atoms_Å": ["Sr 2.75 0.00 1.19 held", "Sr 5.50 2.75 1.19 held", "O 5.50 0.00 1.00 held", "O 2.75 2.75 1.00 held", "Ti 2.75 2.75 2.92 held", "Ti 5.50 0.00 2.92 held", "O 1.31 1.44 2.95 held", "O 4.19 4.06 2.96 held", "O 4.06 1.31 2.96 held", "O 1.44 4.19 2.95 held", "Sr 5.50 2.75 4.95", "Sr 2.75 0.01 4.94", "O 2.74 2.76 4.93", "O -0.01 -0.01 4.94", "Ti 5.50 0.01 6.94", "Ti 2.76 2.76 6.96", "O 4.07 4.19 6.90", "O 1.43 1.32 6.89", "O 1.32 4.07 6.93", "O 4.17 1.42 6.90", "Sr 2.71 0.04 8.67", "Sr 5.51 2.74 8.72", "O 5.53 0.05 8.91", "O 2.76 2.71 8.88", "Sr 2.75 5.50 1.19 held", "Sr 5.50 8.26 1.19 held", "O 5.50 5.50 1.00 held", "O 2.75 8.25 1.00 held", "Ti 2.75 8.26 2.92 held", "Ti 5.50 5.50 2.92 held", "O 1.31 6.94 2.95 held", "O 4.19 9.57 2.96 held", "O 4.06 6.82 2.96 held", "O 1.44 9.69 2.95 held", "Sr 5.51 8.26 4.94", "Sr 2.76 5.50 4.95", "O 2.75 8.26 4.94", "O -0.00 5.50 4.94", "Ti 5.52 5.50 6.94", "Ti 2.77 8.25 6.94", "O 4.06 9.69 6.96", "O 1.44 6.81 6.90", "O 1.32 9.58 6.91", "O 4.20 6.95 6.91", "Sr 2.81 5.52 8.75", "Sr 5.58 8.21 8.70", "O 5.46 5.52 8.91", "O 2.67 8.23 8.89", "N 4.35 9.29 10.87", "C 4.09 9.42 12.29", "C 2.86 10.24 12.71", "C 2.73 10.23 14.24", "C 1.56 11.02 14.81", "C 1.51 10.94 16.34", "C 0.35 11.71 16.97", "C 0.32 11.61 18.49", "C -0.83 12.38 19.13", "C -0.85 12.29 20.65", "C -2.00 13.07 21.28", "C -2.03 12.98 22.81", "C -3.19 13.76 23.44", "C -3.21 13.67 24.96", "C -4.37 14.45 25.60", "C -4.39 14.36 27.12", "C -5.54 15.12 27.77", "C -5.56 15.03 29.29", "C -6.74 15.77 29.92", "H 3.55 8.89 10.32", "H 4.75 10.13 10.41", "H 4.99 9.86 12.77", "H 3.98 8.41 12.73", "H 2.96 11.28 12.34", "H 1.96 9.82 12.24", "H 3.67 10.61 14.68", "H 2.65 9.18 14.57", "H 0.60 10.64 14.39", "H 1.62 12.08 14.50", "H 2.46 11.31 16.75", "H 1.45 9.87 16.64", "H -0.61 11.32 16.56", "H 0.40 12.77 16.66", "H 1.28 11.99 18.90", "H 0.27 10.54 18.79", "H -0.78 13.44 18.82", "H -1.79 12.00 18.73", "H -0.91 11.23 20.96", "H 0.11 12.66 21.06", "H -1.95 14.13 20.97", "H -2.97 12.69 20.88", "H -2.09 11.92 23.11", "H -1.07 13.36 23.21", "H -4.15 13.38 23.03", "H -3.13 14.82 23.13", "H -2.25 14.05 25.37", "H -3.27 12.61 25.27", "H -5.33 14.07 25.20", "H -4.31 15.51 25.29", "H -4.44 13.29 27.43", "H -3.42 14.74 27.52", "H -6.50 14.74 27.37", "H -5.49 16.19 27.46", "H -5.58 13.97 29.59", "H -4.61 15.44 29.70", "H -7.70 15.35 29.57", "H -6.73 16.84 29.64", "H -6.73 15.71 31.02", "N 1.63 5.50 11.25", "C 1.52 6.50 12.32", "C 0.41 6.24 13.34", "C 0.41 7.20 14.53", "C -0.74 6.95 15.51", "C -0.79 7.93 16.68", "C -1.94 7.65 17.66", "C -2.00 8.64 18.83", "C -3.14 8.35 19.81", "C -3.20 9.33 20.98", "C -4.33 9.04 21.97", "C -4.39 10.03 23.14", "C -5.52 9.73 24.13", "C -5.58 10.72 25.30", "C -6.71 10.42 26.29", "C -6.76 11.39 27.46", "C -7.86 11.08 28.48", "C -7.91 12.07 29.64", "C -9.01 11.76 30.65", "H 1.71 4.56 11.65", "H 0.80 5.51 10.61", "H 1.37 7.48 11.85", "H 2.49 6.56 12.85", "H -0.57 6.29 12.82", "H 0.51 5.20 13.72", "H 0.36 8.24 14.17", "H 1.37 7.11 15.07", "H -0.67 5.91 15.90", "H -1.70 7.00 14.96", "H -0.88 8.96 16.30", "H 0.17 7.89 17.23", "H -1.84 6.62 18.06", "H -2.90 7.68 17.11", "H -2.11 9.67 18.43", "H -1.04 8.62 19.37", "H -4.10 8.37 19.27", "H -3.03 7.32 20.21", "H -2.24 9.32 21.52", "H -3.32 10.36 20.59", "H -5.30 9.06 21.43", "H -4.22 8.01 22.36", "H -3.43 10.01 23.68", "H -4.51 11.06 22.75", "H -5.41 8.71 24.52", "H -6.49 9.75 23.59", "H -5.70 11.75 24.91", "H -4.61 10.70 25.83", "H -6.59 9.39 26.67", "H -7.68 10.44 25.76", "H -5.78 11.39 27.98", "H -6.89 12.42 27.08", "H -7.72 10.06 28.87", "H -8.84 11.08 27.96", "H -6.93 12.08 30.15", "H -8.05 13.09 29.24", "H -8.85 10.78 31.12", "H -10.00 11.74 30.16", "H -9.05 12.52 31.45", "N -0.02 2.27 11.42", "C -1.12 2.96 12.11", "C -1.20 2.73 13.62", "C -2.32 3.54 14.28", "C -2.36 3.41 15.80", "C -3.47 4.23 16.45", "C -3.52 4.10 17.97", "C -4.64 4.92 18.61", "C -4.71 4.80 20.13", "C -5.83 5.62 20.76", "C -5.90 5.50 22.28", "C -7.02 6.32 22.91", "C -7.09 6.20 24.43", "C -8.22 7.01 25.06", "C -8.28 6.89 26.58", "C -9.41 7.70 27.21", "C -9.48 7.58 28.73", "C -10.62 8.39 29.35", "C -10.70 8.26 30.87", "H 0.86 2.38 11.93", "H -0.18 1.26 11.34", "H -2.06 2.66 11.60", "H -1.02 4.05 11.91", "H -1.33 1.66 13.83", "H -0.23 3.02 14.07", "H -3.30 3.23 13.86", "H -2.20 4.61 14.01", "H -1.38 3.72 16.22", "H -2.47 2.34 16.08", "H -4.45 3.92 16.02", "H -3.35 5.29 16.17", "H -2.55 4.42 18.40", "H -3.64 3.04 18.25", "H -5.61 4.61 18.17", "H -4.52 5.99 18.33", "H -4.82 3.73 20.41", "H -3.74 5.12 20.56", "H -5.71 6.68 20.48", "H -6.80 5.30 20.32", "H -6.01 4.44 22.56", "H -4.93 5.82 22.71", "H -6.90 7.38 22.63", "H -7.99 6.00 22.47", "H -6.12 6.52 24.86", "H -7.20 5.13 24.71", "H -9.18 6.69 24.63", "H -8.10 8.08 24.78", "H -7.31 7.21 27.01", "H -8.39 5.83 26.86", "H -9.29 8.77 26.93", "H -10.37 7.38 26.77", "H -8.52 7.91 29.18", "H -9.59 6.52 29.01", "H -10.51 9.45 29.07", "H -11.58 8.06 28.90", "H -9.76 8.59 31.34", "H -10.88 7.22 31.17", "H -11.52 8.87 31.29"]}, "run_times": ["rev-vdW-DF2 relaxation of a molecule in VASP, with the learned potential PET-MAD-S choosing the steps, 2 runs (58 atoms): 467 to 495 s each on 32 vCPUs (AMD EPYC).", "single points of a molecule in VASP, in rev-vdW-DF2, optB88-vdW, BEEF-vdW (58 atoms): 461 s on 32 vCPUs (AMD EPYC).", "single points of a molecule in VASP, in r²SCAN+rVV10 (58 atoms): 605 s on 32 vCPUs (AMD EPYC).", "search over packings with the learned potential PET-MAD-S and D3, 6 runs (78 to 222 atoms): 490 to 1,501 s each on 32 vCPUs (AMD EPYC, Intel Xeon).", "rev-vdW-DF2 relaxation in VASP, with the learned potential PET-MAD-S choosing the steps, 7 runs (82 to 222 atoms): 383 to 2,695 s each on 32 vCPUs (AMD EPYC, Intel Xeon).", "rev-vdW-DF2 relaxation in VASP, with the learned potential PET-MAD-S choosing the steps, 4 runs (24 to 48 atoms): 428 to 1,529 s each on 16 vCPUs (AMD EPYC, Intel Xeon).", "single points in VASP, in rev-vdW-DF2, optB88-vdW, BEEF-vdW, 2 runs (82 to 222 atoms): 410 to 1,756 s each on 32 vCPUs (AMD EPYC).", "single points in VASP, in r²SCAN+rVV10, 4 runs (24 to 222 atoms): 521 to 4,222 s each on 32 vCPUs (AMD EPYC).", "single points in VASP, in rev-vdW-DF2, with spin, 2 runs (82 to 222 atoms): 366 to 1,461 s each on 32 vCPUs (AMD EPYC).", "single points in VASP, in rev-vdW-DF2, optB88-vdW, BEEF-vdW, 2 runs (24 to 48 atoms): 614 to 2,012 s each on 16 vCPUs (AMD EPYC, Intel Xeon).", "search over packings with the learned potential PET-MAD-S and D3, 6 runs (34 to 82 atoms): 114 to 603 s each on 16 vCPUs (AMD EPYC, Intel Xeon)."]}